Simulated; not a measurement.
{"formula": "Fr3CuF6", "space_group": "P-1", "property": "effective masses", "method": {"name": "r²SCAN without spin–orbit coupling or phonons, as the bare bands' conductivity masses, averaged over each edge's carriers at 300 K", "program": "The DFT code and BoltzTraP2 26.3.1"}, "notes": ["A carrier's mass is the harmonic mean over directions.", "The distance to the next band is the least at one k-point, among the states within 0.1 eV of the edge.", "Spin–orbit coupling on its heavy atoms can change the masses markedly.", "The moments are held in their order, which a real crystal may have lost at 300 K. Another order, even of nearly the same energy, can halve or double a heavy mass.", "Values are capped at 50 mₑ. A heavier mass is only rough, and the interpolation's noise can make it far too light.", "The remaining notes are on the crystal's structure and ground state.", "Nearly all the compounds of Fr from which the hull is built are copies of like elements' compounds, so a missing competing phase is likelier than usual.", "With spin–orbit coupling a gap in r²SCAN is usually too narrow, so it needn't be nearer the real one than the gap without.", "r²SCAN can choose the wrong magnetic order, or give one to a crystal that really has none."], "caution": "Some of these results are doubtful; see the notes after them.", "structure": {"cell": {"a": 6.684, "b": 6.698, "c": 6.721, "alpha": 60.65, "beta": 60.5, "gamma": 60.4}, "sites": [["Fr", "1a", 0, 0, 0], ["Fr", "2i", 0.2493, 0.2514, 0.2527], ["Cu", "1h", 0.5, 0.5, 0.5], ["F", "2i", 0.2795, 0.7058, 0.322], ["F", "2i", 0.3021, 0.6707, 0.7271], ["F", "2i", 0.3201, 0.2814, 0.6871]], "relaxed_in": "r²SCAN", "starting_structure": "a guess, made by putting other elements into another crystal's structure, with its cell estimated from like compounds, by learned potentials and a fit to DFT's volumes"}, "values": {"electron_mass_mₑ": "over 50", "electron_masses_by_direction_mₑ": {"at 25° from the normal to the ac plane": "over 50", "at 23° from [10−1]": "over 50", "at 8° from [011]": "over 50"}, "electron_density_of_states_mass_mₑ": 45, "effective_density_of_conduction_states_at_300_K_per_cm3": 7.7e+21, "distance_to_the_next_conduction_band_of_its_spin_eV": 0.0, "hole_mass_mₑ": 24, "hole_masses_by_direction_mₑ": {"at 5° from [1−10]": 24, "at 20° from [11−1]": 24, "at 15° from [011]": 25}, "hole_density_of_states_mass_mₑ": 29, "effective_density_of_valence_states_at_300_K_per_cm3": 3.9e+21, "distance_to_the_next_valence_band_of_its_spin_eV": 0.0}, "ground_state": {"method": "r²SCAN", "program": "dft", "energy_above_hull_meV_per_atom": 0, "magnetic_order": "antiferromagnetic"}, "notes_on_the_results": {"notes": ["Electrons: 1000 mₑ at 25° from the normal to the ac plane, 1100 at 23° from [10−1] and 1200 at 8° from [011], with a harmonic mean of 1100. Their density-of-states mass, with all bands and valleys, is 45.4 mₑ. Two bands of one spin meet at the edge, to within 5 meV.", "The gap of these bands, 2.26 eV, is well under HSE06's, 4.13, but HSE06 can overstate the gaps of such compounds, so either may be the nearer.", "The magnetic cell is twice as large as the crystal's primitive cell. That folds the bands, so the next band can be the same one, brought from another wavevector.", "The interpolation failed our checks on a uniform k-mesh of 108 points, so these masses are from one of 360, with any finer points near the band edges.", "The remaining notes are on the crystal's structure and ground state.", "Without a U, the gap in r²SCAN of a compound with moments on an open d shell can be several times too narrow."], "on_the_method": {"known_error": "We have no test on magnets or on bands as narrow as its electrons' and holes', whose masses depend strongly on the functional, and whose real carriers often hop as small polarons."}}, "run_times": {"this_property": ["r²SCAN single point with band energies, 11 runs (20 atoms, 108 k-points, spin-polarised): from 51 s (bands at 2 k-points) to 14 min (bands at 403 k-points) on 16 vCPUs (Intel Xeon), summing to 49 min.", "BoltzTraP2, band interpolation and Boltzmann transport, 2 runs (20 atoms, 8 bands): 6 s (316 irreducible k-points) and 6 s (947 irreducible k-points) on 4 vCPUs (Intel Xeon).", "Together these used 13 vCPU-hours."]}}